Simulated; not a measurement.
{"formula": "Sr4Ag9In13", "space_group": "P-6m2", "property": "plasma frequency and Fermi velocity", "method": {"name": "r²SCAN", "program": "The DFT code and BoltzTraP2 26.3.1", "known_error": "In our tests on 28 metals, its plasma frequencies missed the measured ones by 13% in the median and were mostly too high, most of all in the magnets Fe and FeSn, at 1.7 and 2.6 times the measured."}, "notes": ["BoltzTraP2 interpolated the bands from 567 irreducible k-points. The sums over the Fermi surface are at 300 K, without spin–orbit coupling. The plasma frequency is Drude's, unscreened. All electrons are taken to have one mean free path λ, which isn't calculated. Correlations that make electrons heavier are left out."], "values": {"plasma_frequency_eV": 3.73, "rms_fermi_velocity_1e5_m_per_s": 5.62, "resistivity_times_mean_free_path_1e-16_ohm_m2": 21.1, "lowest_plasma_frequency_eV": 2.91, "highest_plasma_frequency_eV": 4.98, "resistivity_times_mean_free_path_along_best_axis_1e-16_ohm_m2": 12.4, "resistivity_times_mean_free_path_along_worst_axis_1e-16_ohm_m2": 32.6}, "structure": {"cell": {"a": 12.782, "c": 4.525}, "sites": [["Sr", "1a", 0, 0, 0], ["Sr", "3k", 0.4621, 0.5379, 0.5], ["Ag", "3j", 0.2119, 0.7881, 0], ["Ag", "3j", 0.5851, 0.4149, 0], ["Ag", "3k", 0.8818, 0.1182, 0.5], ["In", "1c", "1/3", "2/3", 0], ["In", "3k", 0.1345, 0.8655, 0.5], ["In", "3k", 0.7511, 0.2489, 0.5], ["In", "6l", 0.3254, 0.0419, 0]], "relaxed_in": "r²SCAN", "starting_structure": "a guess, made by putting other elements into another crystal's structure, and relaxing or resizing it with learned potentials"}, "ground_state": {"method": "r²SCAN", "program": "dft", "energy_above_hull_meV_per_atom": 21, "magnetic_order": "none"}, "notes_on_the_results": {"notes": ["The plasma frequency is 2.91 eV in the ab plane and 4.98 along c, with a root mean square of 3.73. On their own k-mesh, these sums have 0.42 states per eV and atom at the Fermi level.", "The resistivity times λ is 32.6 × 10⁻¹⁶ Ω m² in the ab plane and 12.4 along c, with a harmonic mean of 21.1."]}, "run_times": {"this_property": ["r²SCAN single point with band energies, 9 runs (26 atoms, 81 k-points): from 57 s (bands at 24 k-points) to 11 min (bands at 567 k-points) on 16 vCPUs (Intel Xeon), summing to 46 min.", "BoltzTraP2, band interpolation and Boltzmann transport, 5 runs (26 atoms, 14 bands): from 3 s (24 irreducible k-points) to 7 s (567 irreducible k-points) on 4 vCPUs, summing to 20 s.", "Together these used 12 vCPU-hours."]}}